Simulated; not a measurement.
{"reaction": "Rh(cod)Cp + AlH3 → RhH(cod) + AlH2Cp", "what": "Exchange of ligands in the gas: Cp on Rh changes places with H on the Al of AlH3.", "abbreviations": {"cod": "1,5-cyclooctadiene, C8H12", "Cp": "cyclopentadienyl, C5H5"}, "about": "One reaction of two uncharged molecules in the gas. The first is a precursor for atomic layer or chemical vapour deposition, a fragment of one or the product of its earlier exchanges, and the other a co-reactant, etchant, by-product or radical that it may meet. Such reactions run where doses overlap, and are only analogues of those on a surface. The reaction was listed by rule, so the same pair may react faster in another way, and its molecules may never have been made. Each is taken as a monomer, though some, such as BH3 and many of Al's, dimerise. Formulas show which atoms are joined, and no multiple bonds.", "method": {"program": "PySCF 2.15.1, in Gaussian basis sets with density fitting. Elements beyond Kr have scalar-relativistic core potentials, and lighter ones no relativity.", "search": "The learned potential OrbMol-v2 searched each molecule's shapes, conformers and spins. It sought the path from random guesses with the bonds half made, and by drawing the free molecules together, and followed each saddle down on both sides. Isomers of one complex are taken to interconvert freely.", "structures": "The lowest few forms of each molecule and the lowest path's saddles were relaxed in ωB97X-D3(BJ), in def2-TZVP with def2-SVP on C and H. So were that path's intermediates, and the reactants' complex and the deepest one where the potential binds them by over 34 kJ/mol, in one whole spin. That functional also gave the harmonic vibrations (by finite differences), the dipoles, the Mayer bond orders and the Hirshfeld charges, whose free atoms are spherical, spin-restricted Hartree–Fock ones.", "energies": "Single points on those structures in def2-TZVPD, with no counterpoise correction. ωB97M-V is the main method, and each molecule has the spin that is lowest in it. Open shells are unrestricted, and so is a singlet saddle, pair's complex or molecule with a partly filled d shell, where ωB97X-D3(BJ) finds that lower. Those states were tested for stability only in that functional, from which the others start. The d⁰ molecules of Cr, Ru and Os were tested too, unless a doubt says otherwise, but are taken as open shells only where all four functionals prefer that by 8 kJ/mol or more, since exact exchange favours it. Other singlet molecules are restricted and untested. r²SCAN has no exact exchange, and usually puts barriers too low. Spin–orbit coupling is left out, but for the levels of free O, OH and halogen atoms, which are from separate first-order PBE0 runs in our DFT code.", "thermal_terms": "Ideal gases at 1 bar, of rigid rotors with unscaled harmonic vibrations, each in one conformer. The entropy of modes under about 100 cm⁻¹ is damped by Grimme's formula. All the methods share these terms.", "rates": "Transition-state theory from the free reactants over each saddle, with Eckart's tunnelling. That is in series with their meeting, as hard spheres 5 Å across, and with the products' parting, by detailed balance with such a meeting (or for a single product, with its falling apart at kT/h). They're forward rates, in the limit of high pressure, with any complex in a steady state. An error of 10 kJ/mol changes one eightfold at 300 °C. The shared entropies' error can be tenfold too, and isn't in the spread."}, "known_errors": ["Against measurements on small molecules, ωB97M-V missed three of our five marks. Its reaction enthalpies are off by 7 kJ/mol on average (8%) in 27 cases with no transition metal, which passed, and by 20 (24%) in 14 with one, which missed. Its 16 rates of abstraction are off threefold on average, which passed. Its 12 other rates are off twentyfold, and their changes between like cases by 106%, which missed. The worst are its only two of transition metals: Ti(NMe2)4 with NH3 is ten million times too slow, for no known reason, and Fe(CO)4 with H2, which changes spin, 20,000 times too fast. Its 20 activation energies are off by 7 kJ/mol (42%), which missed. In that order CCSD(T), which lacks that Ti case, is off by 6%, 16%, elevenfold, eightfold and 21%. Four more cases have no calculated rate. Nearly all the rates are of silanes and germanes, and none is of Mo, W, Ru, Rh or Ir, nor of an exchange between centres, a silylation, an addition to an oxo or a transfer of O.", "In 47 random cases with a rate, most of them small, a separate search from other random starts gave one over ten times higher in 1 (2%), by 300,000 times, and over ten times lower in 2.", "DFT refines only the potential's lowest saddle for a stage, unless that fails. "], "molecules": {"Rh(cod)Cp": {"spin": "singlet", "reacting_bonds": ["Rh–C 2.22 Å, order 0.43; summed over that group's 5 donor atoms, 1.81"], "charges_e": ["Rh +0.35"], "dipole_D": 0.19, "symmetry_number": 1}, "AlH3": {"spin": "singlet", "reacting_bonds": ["Al–H 1.59 Å, order 0.95"], "charges_e": ["Al +0.49"], "dipole_D": 0.0, "symmetry_number": 6}, "RhH(cod)": {"spin": "singlet", "reacting_bonds": ["Rh–H 1.59 Å, order 0.89"], "charges_e": ["Rh +0.26"], "dipole_D": 2.25, "symmetry_number": 1}, "AlH2Cp": {"spin": "singlet", "reacting_bonds": ["Al–C 2.23 Å, order 0.35; summed over that group's 5 donor atoms, 1.88"], "charges_e": ["Al +0.40"], "dipole_D": 1.88, "symmetry_number": 1}}, "reaction_enthalpy_at_298_K_kJ_mol": {"ωB97M-V": 124.0, "PW6B95-D3(BJ)": 113.0, "PBE0-D3(BJ)": 116.4, "r²SCAN-D4": 117.1, "range": "11.0 kJ/mol, 9% of their mean size", "signs": "agree"}, "of_which_zero_point_kJ_mol": 3.9, "reaction_entropy_at_298_K_J_mol_K": 44.4, "ωB97M-V_reaction_free_energy_at_1_bar_kJ_mol": {"100 °C": 107.2, "200 °C": 102.5, "300 °C": 97.8, "400 °C": 93.1}, "paths": [{"whole_spin": "singlet", "tries": 96, "path": "The lowest found. A lower one may exist.", "stages": [{"imaginary_mode_cm-1": "223i", "enthalpy_over_the_free_reactants_at_298_K_kJ_mol": {"ωB97M-V": 9.2, "PW6B95-D3(BJ)": -0.3, "PBE0-D3(BJ)": -0.1, "r²SCAN-D4": -3.4, "range": "12.6 kJ/mol, of values near zero", "signs": "differ"}, "of_which_zero_point_kJ_mol": 7.2, "entropy_at_298_K_J_mol_K": -165.2, "parting": ["Rh–C 2.19 Å, order 0.39; summed over that group's 5 donor atoms, 1.50", "Al–H 1.60 Å, order 0.77"], "forming": ["Rh–H 2.30 Å, order 0.17", "Al–C 2.28 Å, order 0.37; summed over that group's 5 donor atoms, 0.46"], "other_bonds_between_the_two": ["Rh–Al 2.97 Å, order 0.19"], "charge_on_the_first_reactants_atoms_e": 0.28, "structure_Å": "Rh 0.00 0.00 0.00; C -1.16 -1.54 -0.82; H -0.88 -2.46 -0.29; C -0.25 -1.07 -1.79; H 0.66 -1.66 -1.95; C -0.66 -0.19 -2.97; H -1.70 -0.41 -3.25; H -0.05 -0.45 -3.85; C -0.49 1.30 -2.64; H -1.15 1.93 -3.27; H 0.54 1.61 -2.89; C -0.72 1.61 -1.18; H -0.22 2.52 -0.82; C -1.79 1.13 -0.40; H -2.02 1.69 0.51; C -2.92 0.28 -0.95; H -3.10 0.53 -2.01; H -3.85 0.53 -0.42; C -2.64 -1.23 -0.79; H -3.18 -1.82 -1.56; H -3.02 -1.56 0.19; C 1.78 1.20 0.92; H 1.83 2.27 0.76; C 1.51 0.57 2.18; H 1.25 1.09 3.11; C 1.60 -0.82 2.02; H 1.77 -1.54 2.83; C 1.90 -1.06 0.61; H 2.13 -2.05 0.19; C 2.18 0.18 0.00; H 2.59 0.34 -1.00; Al -0.55 -1.28 2.62; H -0.41 -0.89 4.16; H -1.44 -0.25 1.77; H -0.65 -2.83 2.24"}, {"no_saddle_in_DFT": "On the potential the free products can fall together into an intermediate with both the old and the new bonds with no barrier. ωB97X-D3(BJ) single points at 22 places on that approach, from +6 to -202 kJ/mol over those molecules in their lowest spins, rise by 8 kJ/mol, so there may be a barrier of up to about that, but a search from their top found no saddle of this reaction."}], "lowest_complexes_found": [{"what": "the products' complex", "enthalpy_over_the_free_reactants_at_298_K_kJ_mol": {"ωB97M-V": -85.6, "PW6B95-D3(BJ)": -93.6, "PBE0-D3(BJ)": -98.9, "r²SCAN-D4": -100.3, "range": "14.7 kJ/mol, 16% of their mean size", "signs": "agree"}, "entropy_at_298_K_J_mol_K": -144.0, "parting": ["Rh–C 3.49 Å, order 0.00; summed over that group's 5 donor atoms, 0.02", "Al–H 1.82 Å, order 0.45"], "forming": ["Rh–H 1.67 Å, order 0.51", "Al–C 2.10 Å, order 0.59; summed over that group's 5 donor atoms, 1.36"], "other_bonds_between_the_two": ["Rh–Al 2.43 Å, order 0.54", "Rh–H 1.68 Å, order 0.46"], "charge_on_the_first_reactants_atoms_e": 0.05}, {"what": "an intermediate with both the old and the new bonds", "enthalpy_over_the_free_reactants_at_298_K_kJ_mol": {"ωB97M-V": -53.4, "PW6B95-D3(BJ)": -62.4, "PBE0-D3(BJ)": -66.3, "r²SCAN-D4": -69.5, "range": "16.1 kJ/mol, 26% of their mean size", "signs": "agree"}, "entropy_at_298_K_J_mol_K": -152.6, "parting": ["Rh–C 2.28 Å, order 0.40; summed over that group's 5 donor atoms, 0.73", "Al–H 1.75 Å, order 0.43"], "forming": ["Rh–H 1.63 Å, order 0.54", "Al–C 2.12 Å, order 0.53; summed over that group's 5 donor atoms, 0.84"], "other_bonds_between_the_two": ["Rh–Al 2.60 Å, order 0.42"], "charge_on_the_first_reactants_atoms_e": 0.19}, {"what": "the reactants' complex", "enthalpy_over_the_free_reactants_at_298_K_kJ_mol": {"ωB97M-V": -54.1, "PW6B95-D3(BJ)": -61.9, "PBE0-D3(BJ)": -55.2, "r²SCAN-D4": -52.4, "range": "9.5 kJ/mol, 17% of their mean size", "signs": "agree"}, "entropy_at_298_K_J_mol_K": -166.9, "parting": ["Rh–C 2.20 Å, order 0.48; summed over that group's 5 donor atoms, 2.03", "Al–H 1.61 Å, order 0.92"], "forming": ["Rh–H 3.41 Å, order 0.04", "Al–C 2.85 Å, order 0.09"], "other_bonds_between_the_two": ["Rh–Al 2.76 Å, order 0.31"], "charge_on_the_first_reactants_atoms_e": 0.37}]}], "rates": {"°C": [100, 200, 300, 400], "log10_rate_constant_cm3_per_molecule_and_s": {"ωB97M-V": [-24.6, -20.8, -18.4, -16.7], "PW6B95-D3(BJ)": [-23.0, -19.6, -17.4, -15.8], "PBE0-D3(BJ)": [-23.5, -20.0, -17.7, -16.1], "r²SCAN-D4": [-23.6, -20.1, -17.8, -16.1], "range": [1.6, 1.2, 1.0, 0.9]}, "ωB97M-V_log10_chance_per_collision": [-15.2, -11.5, -9.1, -7.4], "ωB97M-V_limited_at_300_°C_by": "the products' parting, so this is only a ceiling, and the need to line up can make the real rate far lower", "ωB97M-V_tunnelling_factor_at_the_highest_saddle": [1.0, 1.0, 1.0, 1.0]}, "doubts": ["Some of these results are doubtful; see the notes after them."], "notes_on_the_results": {"doubts": ["A stage of the singlet path has no saddle in DFT, and its rate takes that stage to be no bottleneck."]}, "run_times": ["search over shapes, conformers and spins, with the learned potential OrbMol-v2 (31 atoms): 213 s on 16 vCPUs (AMD EPYC).", "ωB97X-D3(BJ) relaxations and vibrations, and single points in four functionals, in PySCF (31 atoms): 2,997 s on 16 vCPUs (AMD EPYC).", "search over shapes, conformers and spins, with the learned potential OrbMol-v2, 3 runs (4 to 22 atoms): 13 to 60 s each on 4 vCPUs (Intel Xeon).", "ωB97X-D3(BJ) relaxations and vibrations, and single points in four functionals, in PySCF, 2 runs (4 to 13 atoms): 15 to 369 s each on 4 vCPUs (AMD EPYC, Intel Xeon).", "ωB97X-D3(BJ) relaxations and vibrations, and single points in four functionals, in PySCF (22 atoms): 1,527 s on 8 vCPUs (AMD EPYC).", "search for a reaction's path, with the learned potential OrbMol-v2 (35 atoms): 2,139 s on 16 vCPUs (AMD EPYC).", "ωB97X-D3(BJ) saddle search and vibrations, and single points in four functionals, in PySCF (35 atoms): 3,979 s on 16 vCPUs (AMD EPYC).", "ωB97X-D3(BJ) single points along a path, and a saddle search from its top, in PySCF (35 atoms): 7,759 s on 16 vCPUs (Intel Xeon).", "ωB97X-D3(BJ) relaxation of a complex, its vibrations, and single points in four functionals, in PySCF, 3 runs (35 atoms): 6,016 to 8,247 s each on 16 vCPUs (AMD EPYC, Intel Xeon)."]}